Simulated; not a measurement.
{"formula": "NiPdBi2", "space_group": "P-3m1", "property": "Bader charges", "method": {"name": "r²SCAN, with Bader's analysis of the density", "program": "our DFT code", "known_error": "In our tests on over 100 crystals, our DFT code's and VASP's mean charges of an element differed by 0.01 e in the median, and by about 0.3 e at most, in perchlorates, where our DFT code's match a calculation with all the electrons."}, "notes": ["A Bader charge is not an oxidation state: in a salt it's usually smaller, and in an alloy it also counts how the atoms share the space.", "Our own script averages the atoms' charges, and gives any maximum of the density on a bond between two like atoms of a non-metal or metalloid to those atoms.", "Electrons between the atoms, as in an electride, count as an atom's unless the density has a maximum there.", "The values leave out spin–orbit coupling."], "values": {"mean_charges_e": {"Ni": -0.16, "Pd": -0.43, "Bi": 0.3}, "mean_basin_volumes_Å3": {"Ni": 14.0, "Pd": 19.6, "Bi": 25.1}}, "structure": {"cell": {"a": 4.187, "c": 5.517}, "sites": [["Ni", "1a", 0, 0, 0], ["Pd", "1b", 0, 0, 0.5], ["Bi", "2d", "1/3", "2/3", 0.2295]], "relaxed_in": "r²SCAN", "starting_structure": "a guess, made by putting other elements into another crystal's structure, and relaxing or resizing it with learned potentials"}, "ground_state": {"method": "r²SCAN", "program": "our DFT code", "energy_above_hull_meV_per_atom": 30, "magnetic_order": "none"}, "run_times": {"this_property": ["Our DFT code, r²SCAN single point with Bader charges (4 atoms, 2,916 k-points): 34 s on 4 vCPUs (AMD EPYC)."]}}